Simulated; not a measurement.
{"series": "Wet etching by F⁻, with 3 further water molecules: Si(OH)₃ bound to another Si through O", "what_changes": "the group that leaves", "about": "These values are gathered from the members' own records, and the series may have further members that aren't given here. A pair of members is compared in the methods that have both. The methods disagree on it if two put it in opposite orders, each by more than any stated margin, and it's otherwise too close to tell if one is within that margin. Signs are counted likewise. A percentage is null where the mean size is within the margin. Agreement between methods doesn't show that they're right.", "quantities": [{"quantity": "the free-energy barrier at 25 °C, in kJ/mol, as the largest rise from the separate reactants, their complex or an intermediate", "methods_and_checks": ["Each cluster is a free molecule, whose name gives the bond that breaks after a dash, or as atoms 1 and 2 of its SMILES, and one step's rate isn't a film's etch rate. The functionals' values are def2-TZVPD single points by PySCF 2.15.1, in SMD water unless another continuum is named, on B3LYP-D4's structures, which a learned potential proposed, and with B3LYP-D4's vibrations. Any CCSD(T) is Psi4 1.11's DLPNO, with MP2's correction to the basis limit and ωB97M-V's solvation. The separate reactants are the cluster alone, and the etchant with its waters, each at 1 mol/L but for water, which is pure. Every method's barrier is along the path whose top is the lowest found by ωB97M-V, though it may start from a minimum beside that path, and every method's highest free energy is on that same path, which needn't be the lowest by the other methods. These calculations missed their check against measurements. ωB97M-V's barriers are 13 kJ/mol (17%) off on average for molecules in water, and order 49 of 53 clearly different pairs rightly, but its differences are about as far off as the measured ones are large. Against films' etch rates it's 27 kJ/mol (30%) off for Si, Ge and their compounds, and 44 (54%) too low for metals' oxides. It orders only 24 of 35 clear pairs of films rightly, and wrongly makes nitride faster than silica in dilute HF, and Ge slower than Si in H₂O₂."], "members": [{"member": "Si(OH)₃–OSiH₃", "note": "Associative.", "ωB97M-V": 57.1, "PBE0-D3(BJ)": 58.0, "r²SCAN-D4": 48.9, "LC-ωPBE-D3(BJ)": 68.0, "CCSD(T)": 59.6, "ωB97M-V in C-PCM": 52.3}, {"member": "Si(OH)₃–OSi(CH₃)₃", "note": "Associative.", "ωB97M-V": 75.6, "PBE0-D3(BJ)": 76.1, "r²SCAN-D4": 63.7, "LC-ωPBE-D3(BJ)": 86.4, "ωB97M-V in C-PCM": 70.9}, {"member": "Si(OH)₃–OSi(NH₂)₃", "note": "Associative.", "ωB97M-V": 59.2, "PBE0-D3(BJ)": 58.3, "r²SCAN-D4": 49.2, "LC-ωPBE-D3(BJ)": 67.3, "ωB97M-V in C-PCM": 58.5}, {"member": "Si(OH)₃–OSi(OH)₃", "note": "Associative.", "ωB97M-V": 54.3, "PBE0-D3(BJ)": 62.9, "r²SCAN-D4": 57.6, "LC-ωPBE-D3(BJ)": 63.0, "CCSD(T)": 52.8, "ωB97M-V in C-PCM": 54.6}, {"member": "Si(OH)₃–OSi(OSiH₃)₃", "note": "Associative.", "ωB97M-V": 44.5, "PBE0-D3(BJ)": 45.9, "r²SCAN-D4": 36.6, "LC-ωPBE-D3(BJ)": 54.9, "ωB97M-V in C-PCM": 40.4}, {"member": "Si(OH)₃–OSi(OH)₂F", "note": "Associative.", "ωB97M-V": 46.3, "PBE0-D3(BJ)": 55.4, "r²SCAN-D4": 53.2, "LC-ωPBE-D3(BJ)": 53.2, "ωB97M-V in C-PCM": 46.4}, {"member": "Si(OH)₃–OSi(OH)F₂", "note": "Associative.", "ωB97M-V": 37.2, "PBE0-D3(BJ)": 44.7, "r²SCAN-D4": 41.6, "LC-ωPBE-D3(BJ)": 43.8, "ωB97M-V in C-PCM": 38.4}, {"member": "Si(OH)₃–OSiF₃", "note": "Associative.", "ωB97M-V": 24.4, "PBE0-D3(BJ)": 29.8, "r²SCAN-D4": 23.0, "LC-ωPBE-D3(BJ)": 34.9, "ωB97M-V in C-PCM": 25.6}], "agreement": {"margin": 4.0, "all methods": {"on_each_member's_sign": {"agree": 8, "disagree": 0}, "on_each_pair's_order": {"agree": 21, "disagree": 4, "too_close_to_tell": 3}}, "PBE0-D3(BJ) against ωB97M-V": {"on_each_member's_sign": {"agree": 8, "disagree": 0}, "on_each_pair's_order": {"agree": 21, "disagree": 1, "too_close_to_tell": 6}, "mean_difference": 4.06, "mean_absolute_difference_as_percent_of_the_mean_size": 8.6, "mean_absolute_difference_in_changes_between_members_as_percent_of_their_mean_size": 26.1}, "r²SCAN-D4 against ωB97M-V": {"on_each_member's_sign": {"agree": 8, "disagree": 0}, "on_each_pair's_order": {"agree": 21, "disagree": 3, "too_close_to_tell": 4}, "mean_difference": -3.1, "mean_absolute_difference_as_percent_of_the_mean_size": 13.5, "mean_absolute_difference_in_changes_between_members_as_percent_of_their_mean_size": 47.6}, "LC-ωPBE-D3(BJ) against ωB97M-V": {"on_each_member's_sign": {"agree": 8, "disagree": 0}, "on_each_pair's_order": {"agree": 25, "disagree": 0, "too_close_to_tell": 3}, "mean_difference": 9.11, "mean_absolute_difference_as_percent_of_the_mean_size": 18.3, "mean_absolute_difference_in_changes_between_members_as_percent_of_their_mean_size": 11.4}, "ωB97M-V in C-PCM against ωB97M-V": {"on_each_member's_sign": {"agree": 8, "disagree": 0}, "on_each_pair's_order": {"agree": 23, "disagree": 0, "too_close_to_tell": 5}, "mean_difference": -1.44, "mean_absolute_difference_as_percent_of_the_mean_size": 4.3, "mean_absolute_difference_in_changes_between_members_as_percent_of_their_mean_size": 16.6}, "CCSD(T) against ωB97M-V": {"on_each_member's_sign": {"agree": 2, "disagree": 0}, "on_each_pair's_order": {"agree": 0, "disagree": 0, "too_close_to_tell": 1}, "mean_difference": 0.5, "mean_absolute_difference_as_percent_of_the_mean_size": 3.6, "mean_absolute_difference_in_changes_between_members_as_percent_of_their_mean_size": null}}}, {"quantity": "the path's highest free energy above the separate reactants at 25 °C, in kJ/mol", "methods_and_checks": ["Each cluster is a free molecule, whose name gives the bond that breaks after a dash, or as atoms 1 and 2 of its SMILES, and one step's rate isn't a film's etch rate. The functionals' values are def2-TZVPD single points by PySCF 2.15.1, in SMD water unless another continuum is named, on B3LYP-D4's structures, which a learned potential proposed, and with B3LYP-D4's vibrations. Any CCSD(T) is Psi4 1.11's DLPNO, with MP2's correction to the basis limit and ωB97M-V's solvation. The separate reactants are the cluster alone, and the etchant with its waters, each at 1 mol/L but for water, which is pure. Every method's barrier is along the path whose top is the lowest found by ωB97M-V, though it may start from a minimum beside that path, and every method's highest free energy is on that same path, which needn't be the lowest by the other methods. These calculations missed their check against measurements. ωB97M-V's barriers are 13 kJ/mol (17%) off on average for molecules in water, and order 49 of 53 clearly different pairs rightly, but its differences are about as far off as the measured ones are large. Against films' etch rates it's 27 kJ/mol (30%) off for Si, Ge and their compounds, and 44 (54%) too low for metals' oxides. It orders only 24 of 35 clear pairs of films rightly, and wrongly makes nitride faster than silica in dilute HF, and Ge slower than Si in H₂O₂."], "members": [{"member": "Si(OH)₃–OSiH₃", "ωB97M-V": 57.1, "PBE0-D3(BJ)": 58.0, "r²SCAN-D4": 47.3, "LC-ωPBE-D3(BJ)": 68.0, "CCSD(T)": 59.6, "ωB97M-V in C-PCM": 52.3}, {"member": "Si(OH)₃–OSi(CH₃)₃", "ωB97M-V": 75.6, "PBE0-D3(BJ)": 76.1, "r²SCAN-D4": 63.7, "LC-ωPBE-D3(BJ)": 86.4, "ωB97M-V in C-PCM": 70.9}, {"member": "Si(OH)₃–OSi(NH₂)₃", "ωB97M-V": 59.2, "PBE0-D3(BJ)": 58.3, "r²SCAN-D4": 49.2, "LC-ωPBE-D3(BJ)": 67.3, "ωB97M-V in C-PCM": 58.5}, {"member": "Si(OH)₃–OSi(OH)₃", "ωB97M-V": 49.9, "PBE0-D3(BJ)": 49.4, "r²SCAN-D4": 39.9, "LC-ωPBE-D3(BJ)": 61.9, "CCSD(T)": 52.6, "ωB97M-V in C-PCM": 40.8}, {"member": "Si(OH)₃–OSi(OSiH₃)₃", "ωB97M-V": 44.5, "PBE0-D3(BJ)": 45.9, "r²SCAN-D4": 36.6, "LC-ωPBE-D3(BJ)": 54.9, "ωB97M-V in C-PCM": 40.4}, {"member": "Si(OH)₃–OSi(OH)₂F", "ωB97M-V": 40.7, "PBE0-D3(BJ)": 41.4, "r²SCAN-D4": 33.4, "LC-ωPBE-D3(BJ)": 52.4, "ωB97M-V in C-PCM": 31.1}, {"member": "Si(OH)₃–OSi(OH)F₂", "ωB97M-V": 29.3, "PBE0-D3(BJ)": 29.9, "r²SCAN-D4": 21.3, "LC-ωPBE-D3(BJ)": 39.6, "ωB97M-V in C-PCM": 20.7}, {"member": "Si(OH)₃–OSiF₃", "ωB97M-V": 24.4, "PBE0-D3(BJ)": 29.8, "r²SCAN-D4": 19.1, "LC-ωPBE-D3(BJ)": 34.9, "ωB97M-V in C-PCM": 20.0}], "agreement": {"margin": 4.0, "all methods": {"on_each_member's_sign": {"agree": 8, "disagree": 0}, "on_each_pair's_order": {"agree": 24, "disagree": 0, "too_close_to_tell": 4}}, "PBE0-D3(BJ) against ωB97M-V": {"on_each_member's_sign": {"agree": 8, "disagree": 0}, "on_each_pair's_order": {"agree": 24, "disagree": 0, "too_close_to_tell": 4}, "mean_difference": 1.01, "mean_absolute_difference_as_percent_of_the_mean_size": 2.9, "mean_absolute_difference_in_changes_between_members_as_percent_of_their_mean_size": 9.8}, "r²SCAN-D4 against ωB97M-V": {"on_each_member's_sign": {"agree": 8, "disagree": 0}, "on_each_pair's_order": {"agree": 24, "disagree": 0, "too_close_to_tell": 4}, "mean_difference": -8.77, "mean_absolute_difference_as_percent_of_the_mean_size": 18.4, "mean_absolute_difference_in_changes_between_members_as_percent_of_their_mean_size": 12.1}, "LC-ωPBE-D3(BJ) against ωB97M-V": {"on_each_member's_sign": {"agree": 8, "disagree": 0}, "on_each_pair's_order": {"agree": 26, "disagree": 0, "too_close_to_tell": 2}, "mean_difference": 10.6, "mean_absolute_difference_as_percent_of_the_mean_size": 22.2, "mean_absolute_difference_in_changes_between_members_as_percent_of_their_mean_size": 6.4}, "ωB97M-V in C-PCM against ωB97M-V": {"on_each_member's_sign": {"agree": 8, "disagree": 0}, "on_each_pair's_order": {"agree": 24, "disagree": 0, "too_close_to_tell": 4}, "mean_difference": -5.75, "mean_absolute_difference_as_percent_of_the_mean_size": 12.1, "mean_absolute_difference_in_changes_between_members_as_percent_of_their_mean_size": 17.8}, "CCSD(T) against ωB97M-V": {"on_each_member's_sign": {"agree": 2, "disagree": 0}, "on_each_pair's_order": {"agree": 1, "disagree": 0}, "mean_difference": 2.6, "mean_absolute_difference_as_percent_of_the_mean_size": 4.9, "mean_absolute_difference_in_changes_between_members_as_percent_of_their_mean_size": 2.8}}}]}